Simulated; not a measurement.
{"property": "energy of slip along a plane", "host": "AlN", "host_structure": "wurtzite", "slip": "slip by 1/3[2 -1 -1 0] on (0 0 0 1), in the shuffle set", "series": ["The slip by 1/3[2 -1 -1 0] on (0 0 0 1), in the shuffle set in wurtzite crystals", "Slip in wurtzite AlN"], "definition": "It's the generalised stacking-fault energy: the excess over the perfect crystal, for each unit of area, as the crystal above a plane slips on that below. Its highest value is the unstable fault energy, and isn't a dislocation's Peierls barrier. On the straight path the atoms and the cell relax only along the normal. Its second half mirrors its first. On the free path they also relax sideways, at right angles to the vector. No atom relaxes along the vector, and the plane keeps its smallest cell, so a lower route may exist. Where the plane has unlike gaps between its layers of atoms, the curve is for one of them, which the structure shows.", "method": "r²SCAN, with plane waves and PAW, in a leaning periodic cell of 16 atoms with no vacuum, and one slip plane in its 20 Å. The learned potential PET-MAD mapped 121 shifts, up to 1.1 Å to either side of the straight path. Its lowest route gave the free path's starts. The plane waves faded out smoothly about a cutoff of 510 eV, with Gaussian smearing of 0.05 eV, and energies are taken to zero width. It was relaxed on 9×9×1 (generalised) k-points, and its energy is on 15×15×1 (generalised). The DFT code's search for lower electronic states ran on each final structure, and included magnetic ones. HSE06, PBEsol and LDA repeated the highest points as single points on r²SCAN's structures, at 480, 480 and 480 eV. The structures were scaled by 1.002 for PBEsol and 0.994 for LDA, which brings the pure host to that functional's own volume. HSE06 took the coarser mesh, and its energies add r²SCAN's change from that to the finer one. There is no spin–orbit coupling, and no vibration or temperature. Neighbours are listed out to 2.30 Å, or to 1.22 times the nearest one's distance if that is more.", "known_errors": "The energy of slip hasn't been checked against measurements. Cells half as long again moved six curves' tops by 0.3% on average. A search on a wider grid, with about four times the points, found no lower unbroken path for any of 20 curves drawn at random.", "geometry_r2SCAN": {"vector_in_the_printed_cells_ang": [-1.554, 2.691, 0.0], "its_length_ang": 3.107, "gap_between_the_atomic_planes_ang": 1.9}, "straight_path": {"highest_energy_mJ_per_m2": {"r2SCAN": 2866, "HSE06": 2867, "PBEsol": 2575, "LDA": 2684}, "agreement": "The methods agree on the sign. They span 292, or 11% of their mean size.", "its_share_of_the_vector": 0.5, "steepest_slope_r2SCAN_GPa": 29.73, "curve_r2SCAN": {"share_of_the_vector": [0.083, 0.167, 0.25, 0.333, 0.417, 0.5], "energy_mJ_per_m2": [164, 635, 1332, 2084, 2656, 2866], "restoring_stress_GPa": [12.54, 23.34, 29.41, 27.08, 15.85, 0.0], "expansion_along_the_normal_ang": [0.01, 0.03, 0.07, 0.12, 0.16, 0.18], "gap_on_the_mesh_eV": [5.28, 5.03, 4.74, 4.49, 4.24, 4.21], "shortest_distance_across_the_plane_ang": ["Al–N 1.91", "Al–N 1.96", "Al–N 2.05", "Al–N 2.18", "Al–N 2.35", "Al–N 2.52"]}, "at_the_highest_point_r2SCAN": {"on_the_coarser_mesh_mJ_per_m2": 2866, "nearest_inequivalent_atoms": [{"element": "Al", "height_ang": -3.52, "neighbours_ang": "3 N at 1.888, 1 N at 1.903", "bader_charge_e": 2.5}, {"element": "N", "height_ang": -1.62, "neighbours_ang": "4 Al at 1.901", "bader_charge_e": -2.49}, {"element": "Al", "height_ang": -0.99, "neighbours_ang": "3 N at 1.901", "bader_charge_e": 2.47}, {"element": "N", "height_ang": 0.99, "neighbours_ang": "3 Al at 1.907", "bader_charge_e": -2.47}, {"element": "Al", "height_ang": 1.64, "neighbours_ang": "1 N at 1.897, 3 N at 1.907", "bader_charge_e": 2.48}, {"element": "N", "height_ang": 3.54, "neighbours_ang": "3 Al at 1.887, 1 Al at 1.897", "bader_charge_e": -2.51}], "cell_ang": [[3.107, 0.0, 0.0], [1.554, 2.691, 0.0], [-0.777, 1.345, 20.093]], "atoms_ang": ["N 1.554 0.897 0.861", "Al 3.107 1.794 1.452", "N 3.107 1.794 3.351", "Al 1.554 0.897 3.942", "N 1.554 0.897 5.842", "Al 3.107 1.794 6.431", "N 3.107 1.794 8.334", "Al 1.554 0.897 8.962", "N 0.777 2.242 10.943", "Al 2.330 3.139 11.590", "N 2.330 3.139 13.487", "Al 0.777 2.242 14.074", "N 0.777 2.242 15.973", "Al 2.330 3.139 16.564", "N 2.330 3.139 18.464", "Al 0.777 2.242 19.054"]}}, "free_path": {"highest_energy_mJ_per_m2": {"r2SCAN": 2752, "HSE06": 2754, "PBEsol": 2469, "LDA": 2572}, "agreement": "The methods agree on the sign. They span 285, or 11% of their mean size.", "its_share_of_the_vector": 0.5, "curve_r2SCAN": {"share_of_the_vector": [0.083, 0.167, 0.25, 0.333, 0.417, 0.5, 0.583, 0.667, 0.75, 0.833, 0.917], "energy_mJ_per_m2": [164, 631, 1313, 2033, 2564, 2752, 2564, 2033, 1313, 631, 164], "restoring_stress_GPa": [12.5, 23.04, 28.52, 25.53, 14.39, 0.0, -14.39, -25.53, -28.52, -23.04, -12.5], "expansion_along_the_normal_ang": [0.01, 0.03, 0.07, 0.11, 0.15, 0.16, 0.15, 0.11, 0.07, 0.03, 0.01], "move_to_the_side_ang": [-0.01, -0.03, -0.09, -0.17, -0.26, -0.3, -0.26, -0.17, -0.09, -0.03, -0.01], "gap_on_the_mesh_eV": [5.28, 5.04, 4.76, 4.48, 4.27, 4.27, 4.27, 4.48, 4.76, 5.04, 5.28], "shortest_distance_across_the_plane_ang": ["Al–N 1.91", "Al–N 1.96", "Al–N 2.05", "Al–N 2.18", "Al–N 2.34", "Al–N 2.51", "Al–N 2.34", "Al–N 2.18", "Al–N 2.05", "Al–N 1.96", "Al–N 1.91"]}, "at_the_highest_point_r2SCAN": {"on_the_coarser_mesh_mJ_per_m2": 2752, "nearest_inequivalent_atoms": [{"element": "Al", "height_ang": -3.5, "neighbours_ang": "3 N at 1.889, 1 N at 1.900", "bader_charge_e": 2.5}, {"element": "N", "height_ang": -1.6, "neighbours_ang": "1 Al at 1.862, 1 Al at 1.900, 2 Al at 1.914", "bader_charge_e": -2.49}, {"element": "Al", "height_ang": -0.98, "neighbours_ang": "1 N at 1.862, 2 N at 1.914", "bader_charge_e": 2.48}, {"element": "N", "height_ang": 0.98, "neighbours_ang": "1 Al at 1.889, 2 Al at 1.924", "bader_charge_e": -2.46}, {"element": "Al", "height_ang": 1.64, "neighbours_ang": "1 N at 1.889, 1 N at 1.896, 2 N at 1.924", "bader_charge_e": 2.48}, {"element": "N", "height_ang": 3.54, "neighbours_ang": "3 Al at 1.888, 1 Al at 1.896", "bader_charge_e": -2.51}], "cell_ang": [[3.107, 0.0, 0.0], [1.554, 2.691, 0.0], [-0.517, 1.496, 20.079]], "atoms_ang": ["N 1.515 0.875 0.868", "Al 3.069 1.772 1.461", "N 3.069 1.772 3.359", "Al 1.515 0.875 3.952", "N 1.516 0.875 5.850", "Al 3.070 1.773 6.443", "N 3.094 1.786 8.343", "Al 1.573 0.908 8.958", "N 0.997 2.369 10.918", "Al 2.529 3.254 11.582", "N 2.552 3.267 13.477", "Al 0.998 2.370 14.067", "N 0.998 2.370 15.965", "Al 2.552 3.267 16.558", "N 2.552 3.267 18.456", "Al 0.998 2.370 19.049"]}}, "perfect_crystal_r2SCAN": {"space_group": "P6_3mc (186)", "unstrained_cell_to_which_the_indices_refer": {"a_ang": 3.107, "b_ang": 3.107, "c_ang": 4.979, "alpha": 90.0, "beta": 90.0, "gamma": 120.0}, "bulk_modulus_at_fixed_shape_and_sites_GPa": 211, "unstrained_gap_eV": 4.91, "atoms": [{"element": "N", "neighbours_ang": "3 Al at 1.888, 1 Al at 1.900", "bader_charge_e": -2.5}, {"element": "Al", "neighbours_ang": "3 N at 1.888, 1 N at 1.900", "bader_charge_e": 2.5}]}, "run_times": ["r²SCAN relaxation of the perfect crystal, in the DFT code (4 atoms): 10 s on 8 vCPUs (AMD EPYC).", "a search of paths of slip on the learned potential PET-MAD (12 atoms): 30 s on 16 vCPUs (AMD EPYC).", "r²SCAN single points of the perfect crystal, in the DFT code (16 atoms): 8 s on 8 vCPUs (AMD EPYC).", "r²SCAN relaxations and single points along a slip, in the DFT code, 3 runs (16 atoms): 136 to 266 s each on 16 vCPUs (AMD EPYC, Intel Xeon).", "HSE06 single points on r²SCAN's structures, in the DFT code (16 atoms): 158 s on 16 vCPUs (AMD EPYC).", "PBEsol search for the perfect crystal's volume, in the DFT code (4 atoms): 4 s on 8 vCPUs (AMD EPYC).", "PBEsol single points on r²SCAN's structures, in the DFT code (16 atoms): 22 s on 16 vCPUs (AMD EPYC).", "LDA search for the perfect crystal's volume, in the DFT code (4 atoms): 4 s on 8 vCPUs (AMD EPYC).", "LDA single points on r²SCAN's structures, in the DFT code (16 atoms): 45 s on 16 vCPUs (Intel Xeon)."]}